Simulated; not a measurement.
{"series": "Defects on a site of Ge in rutile GeO2, at the charge -1", "what_changes": "the guest", "about": "These values are gathered from the members' own records, and the series may have further members that aren't given here. A pair of members is compared in the methods that have both. The methods disagree on it if two put it in opposite orders, each by more than any stated margin, and it's otherwise too close to tell if one is within that margin. Signs are counted likewise. A percentage is null where the mean size is within the margin. Agreement between methods doesn't show that they're right.", "quantities": [{"quantity": "the relaxation volume with the Fermi level tied to the valence band's edge, in Å³", "methods_and_checks": ["Plane-wave PAW DFT, from supercells' stresses, with each method on its own lattice. Against measurements, and as a share of their mean size, HSE06 missed the volumes of 12 dopants in Si, Ge, GaAs and diamond by 20% on average, the pressure shifts of 16 levels in Si, Ge, GaAs and InP by 19%, and the traceless dipoles of 6 defects in Si and diamond by 26%, with every clear sign right. Most of those levels' shifts are largely the band's own. No other host was checked, and so no oxide or nitride."], "members": [{"member": "Ag on a site of Ge", "HSE06": 9.8, "DD-r²SCAN": 9.6, "r²SCAN": 10.2}, {"member": "Al on a site of Ge", "HSE06": -0.1, "DD-r²SCAN": 0.1, "r²SCAN": -0.1, "HSEsol": 0.0}, {"member": "As on a site of Ge", "HSE06": 11.0, "DD-r²SCAN": 10.7, "r²SCAN": 11.3}, {"member": "Au on a site of Ge", "HSE06": 11.9, "DD-r²SCAN": 11.7, "r²SCAN": 12.3}, {"member": "Cd on a site of Ge", "HSE06": 13.7, "DD-r²SCAN": 13.2, "r²SCAN": 13.8}, {"member": "Co on a site of Ge", "HSE06": -0.2, "DD-r²SCAN": 0.7, "r²SCAN": 0.3}, {"member": "Cr on a site of Ge", "HSE06": 3.2, "DD-r²SCAN": 3.5, "r²SCAN": 3.2}, {"member": "Cu on a site of Ge", "HSE06": 2.2, "DD-r²SCAN": 2.1, "r²SCAN": 2.4}, {"member": "Fe on a site of Ge", "HSE06": 4.9, "DD-r²SCAN": 4.9, "r²SCAN": 4.9}, {"member": "Ga on a site of Ge", "HSE06": 3.2, "DD-r²SCAN": 3.1, "r²SCAN": 3.1, "HSEsol": 3.0}, {"member": "Hg on a site of Ge", "HSE06": 16.5, "DD-r²SCAN": 15.8, "r²SCAN": 16.7}, {"member": "Ir on a site of Ge", "HSE06": 6.6, "DD-r²SCAN": 6.8, "r²SCAN": 7.0}, {"member": "Mn on a site of Ge", "HSE06": 5.8, "DD-r²SCAN": 5.7, "r²SCAN": 5.8}, {"member": "Ni on a site of Ge", "HSE06": 2.4, "DD-r²SCAN": 2.4, "r²SCAN": 2.5}, {"member": "Pd on a site of Ge", "HSE06": 9.2, "DD-r²SCAN": 7.9, "r²SCAN": 9.5}, {"member": "Rh on a site of Ge", "HSE06": 5.2, "DD-r²SCAN": 5.5, "r²SCAN": 5.6}, {"member": "Ru on a site of Ge", "HSE06": 5.8, "DD-r²SCAN": 6.2, "r²SCAN": 6.3}, {"member": "Sc on a site of Ge", "HSE06": 9.0, "DD-r²SCAN": 9.1, "r²SCAN": 9.0, "HSEsol": 8.7}, {"member": "Ti on a site of Ge", "HSE06": 6.0, "DD-r²SCAN": 6.2, "r²SCAN": 6.3}, {"member": "Y on a site of Ge", "HSE06": 16.5, "DD-r²SCAN": 16.4, "r²SCAN": 16.7, "HSEsol": 16.0}, {"member": "Zn on a site of Ge", "HSE06": 5.8, "DD-r²SCAN": 5.3, "r²SCAN": 5.5, "HSEsol": 5.2}, {"member": "vanadium on a site of Ge", "HSE06": 4.3, "DD-r²SCAN": 4.6, "r²SCAN": 4.4}], "agreement": {"margin": 0.7, "all methods": {"on_each_member's_sign": {"agree": 20, "disagree": 0, "too_close_to_tell": 2}, "on_each_pair's_order": {"agree": 205, "disagree": 0, "too_close_to_tell": 26}}, "DD-r²SCAN against HSE06": {"on_each_member's_sign": {"agree": 20, "disagree": 0, "too_close_to_tell": 2}, "on_each_pair's_order": {"agree": 207, "disagree": 0, "too_close_to_tell": 24}, "mean_difference": -0.0545, "mean_absolute_difference_as_percent_of_the_mean_size": 4.6, "mean_absolute_difference_in_changes_between_members_as_percent_of_their_mean_size": 8.9}, "r²SCAN against HSE06": {"on_each_member's_sign": {"agree": 20, "disagree": 0, "too_close_to_tell": 2}, "on_each_pair's_order": {"agree": 207, "disagree": 0, "too_close_to_tell": 24}, "mean_difference": 0.182, "mean_absolute_difference_as_percent_of_the_mean_size": 3.1, "mean_absolute_difference_in_changes_between_members_as_percent_of_their_mean_size": 4.4}, "HSEsol against HSE06": {"on_each_member's_sign": {"agree": 4, "disagree": 0, "too_close_to_tell": 1}, "on_each_pair's_order": {"agree": 10, "disagree": 0}, "mean_difference": -0.3, "mean_absolute_difference_as_percent_of_the_mean_size": 4.9, "mean_absolute_difference_in_changes_between_members_as_percent_of_their_mean_size": 4.4}}}]}